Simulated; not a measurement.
{"formula": "La4IrS3", "space_group": "I4/mmm", "property": "Bader charges", "method": {"name": "r²SCAN+rVV10, with Bader's analysis of the density", "program": "our DFT code", "known_error": "In our tests on over 100 crystals, our DFT code's and VASP's mean charges of an element differed by 0.01 e in the median, and by about 0.3 e at most, in perchlorates, where our DFT code's match a calculation with all the electrons."}, "notes": ["A Bader charge is not an oxidation state: in a salt it's usually smaller, and in an alloy it also counts how the atoms share the space.", "Our own script averages the atoms' charges, and gives any maximum of the density on a bond between two like atoms of a non-metal or metalloid to those atoms.", "Electrons between the atoms, as in an electride, count as an atom's unless the density has a maximum there.", "The values leave out spin–orbit coupling."], "values": {"mean_charges_e": {"La": 1.59, "Ir": -1.96, "S": -1.47}, "mean_basin_volumes_Å3": {"La": 22.2, "Ir": 33.9, "S": 28.4}}, "structure": {"cell": {"a": 5.967, "c": 11.682}, "sites": [["La", "4c", 0, 0.5, 0], ["La", "4e", 0, 0, 0.2385], ["Ir", "2a", 0, 0, 0], ["S", "2b", 0, 0, 0.5], ["S", "4d", 0, 0.5, 0.25]], "relaxed_in": "r²SCAN+rVV10", "starting_structure": "a guess, made by putting other elements into another crystal's structure, and relaxing or resizing it with learned potentials"}, "ground_state": {"method": "r²SCAN+rVV10", "program": "our DFT code", "energy_above_hull_meV_per_atom": 42, "magnetic_order": "none"}, "run_times": {"this_property": ["Our DFT code, r²SCAN+rVV10 single point with Bader charges (8 atoms, 432 k-points): 23 s on 4 vCPUs (AMD EPYC)."]}}